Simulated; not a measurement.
{"formula": "Rb2AgGdF6", "space_group": "Fm-3m", "property": "magnetic ground state among collinear orders", "method": {"name": "r²SCAN", "program": "dft", "known_error": "On compounds whose moments are Gd's in our tests, it told rightly whether a magnet has a net moment or is an antiferromagnet in 74 of 88, and gave a net moment to 14 of the 68 antiferromagnets. Its competing phases and elements may have used any of our builds. Put on one zero, their energies agreed within 0.13 meV per atom in nine of ten, but about one magnetic run in fifty ended in another state."}, "notes": ["The moments are spins alone, and a site's is that within a sphere whose radius is about 0.4 of its atom's shortest bond.", "The gap of a halide in r²SCAN is typically 25 to 35% too narrow, by our tests."], "caution": "Some of these results are doubtful; see the notes after them.", "structure": {"cell": {"a": 9.187}, "sites": [["Rb", "8c", 0.25, 0.25, 0.25], ["Ag", "4a", 0, 0, 0], ["Gd", "4b", 0.5, 0.5, 0.5], ["F", "24e", 0.2609, 0, 0]], "relaxed_in": "r²SCAN", "starting_structure": "a guess, made by putting other elements into another crystal's structure, and relaxing or resizing it with learned potentials"}, "values": {"magnetic_order": "ferromagnetic", "kind_of_order_is_decided_in_this_method": false, "net_moment_μB_per_formula_unit": 7.0, "magnetisation_T": 0.42, "site_moments_μB": {"Gd": 6.82}}, "ground_state": {"method": "r²SCAN", "program": "dft", "energy_above_hull_meV_per_atom": 73}, "notes_on_the_results": {"notes": ["The lowest orders that were compared lie within 1 meV per magnetic atom of each other, so in this method the crystal would order only below about 10 K, if at all, unless other pairs of spins couple more strongly.", "The magnetic order is undecided, since the lowest states are too close to rank with confidence. One of them has opposed spins and no net moment, and the values are for another.", "This is the lowest state found from three collinear starts. With the full k-points, and relaxed only where that promised a gain, the best other state, in which the share of Gd–Gd pairs that are opposed is 2/3 at 6.50 Å, lies within 0.1 meV per Gd of it."]}}